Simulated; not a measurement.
{"material": "Pnma SrRuO₃(100) on F-43m GaN(110)", "family": "metals on semiconductors and insulators", "design": {"substrate": "GaN F-43m", "film": "SrRuO3", "fit": 1}, "method": "One abrupt interface between two stoichiometric slabs in vacuum, at 0 K, with the film strained to the substrate. Indices are on the axes of each space group's standard setting. Each crystal was relaxed beforehand in r²SCAN+rVV10 in VASP. The learned potential PET-MAD ranked its faces and endings, and with D3 chose the arrangement, and but for magnetic metals and some other magnets set the film's thinning and inner displacements and each slab's far face, which DFT holds as they are. r²SCAN+rVV10 in our DFT code (PAW, 480 eV, dipole correction) relaxed up to 6 Å on each side of the interface, and the same atoms of each slab alone, for up to three pairs of endings. The values are those of the pair with the highest work of separation less the cost of its two cuts, which is the potential's less what the bare slabs gain in DFT. Band edges are those of the unstrained bulk crystals in HSE06, plus any spin–orbit shift from r²SCAN in VASP, lined up by the atoms' potentials in each slab's middle, and followed to the interface along any field there.", "check_against_measurements": {"summary": "The barriers were compared with published measurements on 249 pairs, whatever face was measured and with a pair's two barriers related by its measured gap, and were 0.45 eV off for electrons and 0.53 for holes (root mean square), with the largest misses on wide gaps. Their differences between two substrates under one metal beat predicting none, though for electrons only narrowly without the gaps of over 5 eV, but those between two metals on one substrate didn't: they were 0.44 eV off against 0.38, though 70% of those measured at 0.2 eV or more had the right sign. The works were compared with those of 62 pairs, mostly from liquid drops on ceramics or glass and then raised by 28% (the median by which the solid metals' calculated surface energies exceed their liquids' measured surface tensions), and were 0.76 J/m² too high on average, most of all on nitrides, SiC and diamond, and their differences were worse than predicting none (1.04 against 0.54 J/m²). The dipole is unchecked. Where two metals' barriers were calculated to differ by 0.65 eV or more, the measured difference was typically a third of that, so a ranking of metals is the calculation's, and may not hold in real contacts. The 25 electron barriers that were calculated at 0.6 eV or less, with 1.5 eV or more for holes, were 0.5 eV too low on average. About a fifth of the library was added after this comparison: most of its magnets, ordered alloys and semimetals, every crystal of over 24 atoms, and those with Pr, Nd or a noble gas. Eleven electron barriers with those metals, seven of them Cr's, were then 0.77 eV off, or 0.43 without Cr on BN, which was 2.2 eV too low. Three more were stopped unfinished.", "properties": {"electron barrier": {"bar": "missed, with an error in a change of substrate of 0.63 eV, against a bar of 0.40 and 1.31 for predicting no change", "least_change_taken_as_resolved": "0.65 eV"}, "hole barrier": {"bar": "missed, with an error in a change of substrate of 0.80 eV, against a bar of 0.40 and 1.71 for predicting no change", "least_change_taken_as_resolved": "0.8 eV"}}, "failed": {"a barrier's change between two metals on one substrate": "an error of 0.44 eV, against a bar of 0.40 and 0.38 for predicting no change", "work of separation": "an error in a change of 1.04 J/m², against a bar of 0.45 and 0.54 for predicting no change"}}, "known_limit": "Against measurements of liquid metals on crystals with a gap, this method's works of separation did worse than predicting no change. They are those of ideal, clean faces, and can be many times the measured ones, above all on diamond, SiC and nitrides. Our DFT code often warns that a k-mesh, which is shifted off Γ, lacks the crystal's symmetry. For 107 bulk crystals with that warning, the HSE06 gaps were within 0.1 eV of VASP's. Its effect on the slabs is untested.", "warnings": ["Nothing tests how far the two crystals would react in time, or whether this interface could be grown. Other faces, endings or oxygen contents can give very different values."], "substrate": {"formula": "GaN", "space_group": "F-43m", "lattice_lengths_A": [4.497, 4.497, 4.497], "face": "(110)", "cells_in_the_ending": 1, "outer_planes_before_relaxing": "GaN, GaN at 1.6 Å", "on_the_relaxed_bare_face": "each element's outermost atom lies at a depth of 0.0 Å for N and 0.2 Å for Ga", "hse06_gap_eV": 3.0, "r2scan_rvv10_gap_without_spin_orbit_coupling_eV": 2.14, "spin_orbit_coupling_included": true, "bare_ionisation_energy_eV": 6.66, "bare_electron_affinity_eV": 3.66}, "film": {"formula": "SrRuO3", "space_group": "Pnma", "lattice_lengths_A": [5.531, 7.848, 5.568], "face": "(100)", "cells_in_the_ending": 1, "outer_planes_before_relaxing": "O, O at 0.3 Å, Sr₂Ru₂O₂ at 1.5 Å, O₂ at 2.8 Å (the cut goes through a plane of O₂, and leaves it partly filled, with O)", "on_the_relaxed_bare_face": "each element's outermost atom lies at a depth of 0.0 Å for O, 1.1 Å for Ru and 1.1 Å for Sr", "note": "The lattice lengths are the unstrained crystal's, and the bare levels the strained film's.", "bare_work_function_eV": 5.06}, "fit": "1 cell of SrRuO₃(100) on 3 of GaN(110), with [001] along [1-1-2], in 42.9 Å² and 122 atoms; the film is strained by −0.8% and −1.1% in the plane and +1.0% along its normal", "values": {"electron_barrier_eV": 1.71, "hole_barrier_eV": 1.3, "work_of_separation_J_per_m2": 2.42, "shortest_distance_across_A": 1.86, "interface_dipole_eV": -0.3}, "standard_errors": {}, "definitions": {"electron_barrier_eV": "The substrate's conduction edge less the Fermi level.", "hole_barrier_eV": "The Fermi level less the substrate's valence edge.", "work_of_separation_J_per_m2": "The energy to part the interface into two relaxed slabs, with the film still strained.", "shortest_distance_across_A": "The shortest distance between an atom of the substrate and one of the film.", "interface_dipole_eV": "How far joining raises the film's levels against the substrate's, from where a common vacuum level puts them."}, "search": ["the learned potential PET-MAD, with D3's dispersion, relaxed 64 placings of 3 pairs of endings, and has a work of separation of 2.17 J/m² for this one", "GaN ends, before relaxing and in one cell of its face, in GaN, GaN at 1.6 Å", "SrRuO₃ ends, before relaxing and in one cell of its face, in O, O at 0.3 Å, Sr₂Ru₂O₂ at 1.5 Å, O₂ at 2.8 Å (the cut goes through a plane of O₂, and leaves it partly filled, with O)", "in the search, ferromagnetic SrRuO₃ kept its bulk's structure throughout"], "other_endings": ["in the same DFT with SrRuO₃ ending in SrRu₂O₂, O₂ at 1.2 Å, O₂ at 1.6 Å, Sr₂Ru₂O₂ at 2.8 Å (the cut goes through a plane of Sr₂Ru₂O₂, and leaves it partly filled, with SrRu₂O₂), which ranks 0.53 J/m² behind: electron barrier 1.50 eV, hole barrier 1.50 eV, dipole −1.88 eV and work of separation 2.30 J/m², with a bare work function of 3.28 eV for SrRuO₃ and O–Ga nearest across (its joined cell's furthest atom, of O, moved 0.48 Å)", "in the same DFT with SrRuO₃ ending in O₂, Sr₂Ru₂O₂ at 1.2 Å, O₂ at 2.4 Å, O₂ at 2.8 Å, which ranks 0.91 J/m² behind: electron barrier 1.22 eV, hole barrier 1.78 eV, dipole +0.09 eV and work of separation 1.43 J/m², with a bare work function of 4.97 eV for SrRuO₃ and O–Ga nearest across (its joined cell's furthest atom, of N, moved 1.88 Å; less sure, for a rearranged joined cell)"], "bonding": "shortest distance across 1.86 Å (O–Ga, the film's atom first); contacts within 1.17 times their covalent radii and 0.7 Å of both atoms' shortest: O–Ga 7.0 per nm² at 1.86–1.99 Å, Ru–N 4.7 per nm² at 2.25–2.31 Å, Sr–N 2.3 per nm² at 2.49 Å", "structure": {"cell_A": [[3.18, 4.497, 0.0], [-6.359, 4.497, 0.0], [0.0, 0.0, 46.08]], "symbols": "Ga N Ga N Ga N Ga N Ga N Ga N Ga N Ga N Ga N Ga N Ga N Ga N Ga N Ga N Ga N Ga N Ga N Ga N Ga N Ga N Ga N Ga N Ga N Ga N Ga N Ga N Ga N Ga N Ga N Ga N Ga N Ga N Ga N Ga N Ga N Ga N O O Sr O Ru Ru O Sr O O O O Sr O Ru Ru O Sr O O O O Sr O Ru Ru O Sr O O O O Sr O Ru Ru O Sr O O O O Sr O Ru Ru O Sr O O", "substrate_atoms": 72, "positions_from_the_learned_potential_A": [[-1.59, 6.96, 6.94], [-3.18, 3.36, 6.71], [-3.18, 4.51, 8.27], [-1.59, 5.61, 8.31], [-1.59, 6.75, 9.92], [-3.18, 7.88, 9.89], [-3.18, 4.5, 11.49], [-1.59, 5.62, 11.49], [-1.59, 6.74, 13.08], [-3.18, 7.87, 13.08], [-0.0, 4.5, 14.67], [-1.59, 5.62, 14.67], [-1.59, 6.74, 16.25], [-3.18, 3.37, 16.25], [-3.18, 4.5, 17.84], [-1.59, 5.62, 17.84], [-1.6, 6.74, 19.44], [-3.18, 7.88, 19.41], [-3.16, 4.48, 20.99], [-1.6, 5.62, 21.02], [-1.62, 6.77, 22.66], [-3.16, 7.94, 22.51], [-3.19, 4.67, 23.93], [-1.56, 5.52, 24.09], [1.59, 2.47, 6.94], [-3.18, 7.86, 6.71], [0.0, 0.02, 8.27], [-4.77, 5.61, 8.31], [1.59, 2.26, 9.92], [0.0, 3.38, 9.89], [0.0, 0.0, 11.49], [-4.77, 5.62, 11.49], [1.59, 2.25, 13.08], [0.0, 3.37, 13.08], [-3.18, 4.5, 14.67], [-4.77, 5.62, 14.67], [1.59, 2.25, 16.25], [-3.18, 7.87, 16.25], [0.0, 0.0, 17.84], [-4.77, 5.62, 17.84], [-4.76, 6.75, 19.42], [-0.0, 3.36, 19.42], [0.01, 0.04, 20.97], [-4.74, 5.62, 21.0], [-4.71, 6.81, 22.57], [-0.01, 3.28, 22.54], [-6.25, 4.65, 24.05], [-4.69, 5.76, 24.19], [-1.59, 2.47, 6.94], [0.0, 3.36, 6.71], [0.0, 4.51, 8.27], [1.59, 5.61, 8.31], [-1.59, 2.26, 9.92], [-3.18, 3.38, 9.89], [-0.0, 4.5, 11.49], [-1.59, 1.12, 11.49], [-1.59, 2.25, 13.08], [-3.18, 3.37, 13.08], [3.18, 4.5, 14.67], [1.59, 5.62, 14.67], [-1.59, 2.25, 16.25], [-0.0, 3.37, 16.25], [-0.0, 4.5, 17.84], [-1.59, 1.12, 17.84], [-1.6, 2.24, 19.46], [-3.18, 3.36, 19.42], [-0.02, 4.48, 21.01], [1.57, 5.61, 21.08], [-1.61, 2.18, 22.77], [-3.17, 3.32, 22.61], [-0.06, 4.42, 24.06], [1.55, 5.42, 24.48], [-3.73, 5.04, 39.37], [1.04, 5.04, 39.04], [-1.45, 5.29, 37.93], [0.33, 1.06, 37.83], [-4.62, 4.18, 37.81], [-1.44, 1.93, 37.81], [-3.2, 2.81, 37.79], [1.75, 3.07, 37.68], [-0.73, 3.31, 36.58], [-3.55, 5.3, 36.58], [1.22, 5.3, 36.25], [-2.32, 7.81, 36.25], [-3.02, 3.07, 35.14], [1.56, 2.81, 35.04], [-3.03, 6.43, 35.02], [0.15, 4.18, 35.02], [-1.26, 5.55, 34.99], [0.14, 0.79, 34.89], [-0.92, 3.05, 33.78], [-3.73, 5.04, 33.78], [1.04, 5.04, 33.46], [-2.51, 7.55, 33.46], [-1.45, 5.29, 32.35], [0.33, 1.06, 32.24], [-4.62, 4.18, 32.22], [-1.44, 1.93, 32.22], [-3.2, 2.81, 32.2], [1.75, 3.07, 32.1], [-0.73, 3.31, 30.99], [-3.55, 5.3, 30.99], [1.22, 5.3, 30.66], [-2.32, 7.81, 30.66], [-3.02, 3.07, 29.55], [1.56, 2.81, 29.45], [-3.03, 6.43, 29.43], [0.15, 4.18, 29.43], [-1.26, 5.55, 29.41], [0.14, 0.79, 29.3], [-0.92, 3.05, 28.19], [-3.73, 5.04, 28.19], [1.04, 5.04, 27.87], [-2.51, 7.55, 27.87], [-1.45, 5.29, 26.76], [0.33, 1.06, 26.65], [-4.62, 4.18, 26.63], [-1.44, 1.93, 26.63], [-3.2, 2.81, 26.61], [1.75, 3.07, 26.51], [-0.73, 3.31, 25.4], [-2.32, 7.81, 25.07]], "relaxed_positions_A": [[-1.59, 6.96, 6.94], [-3.18, 3.36, 6.71], [-3.18, 4.51, 8.27], [-1.59, 5.61, 8.31], [-1.59, 6.75, 9.92], [-3.18, 7.88, 9.89], [-3.18, 4.5, 11.49], [-1.59, 5.62, 11.49], [-1.59, 6.74, 13.08], [-3.18, 7.87, 13.08], [0.0, 4.5, 14.67], [-1.59, 5.62, 14.67], [-1.59, 6.74, 16.25], [-3.18, 3.37, 16.25], [-3.18, 4.5, 17.84], [-1.59, 5.62, 17.84], [-1.58, 6.72, 19.43], [-3.17, 7.84, 19.42], [-3.14, 4.43, 21.02], [-1.56, 5.56, 20.98], [-1.58, 6.68, 22.6], [-3.16, 7.82, 22.56], [-3.09, 4.4, 24.09], [-1.57, 5.5, 24.05], [1.59, 2.47, 6.94], [-3.18, 7.86, 6.71], [0.0, 0.02, 8.27], [-4.77, 5.61, 8.31], [1.59, 2.26, 9.92], [0.0, 3.38, 9.89], [0.0, 0.0, 11.49], [-4.77, 5.62, 11.49], [1.59, 2.25, 13.08], [0.0, 3.37, 13.08], [-3.18, 4.5, 14.67], [-4.77, 5.62, 14.67], [1.59, 2.25, 16.25], [-3.18, 7.87, 16.25], [0.0, 0.0, 17.84], [-4.77, 5.62, 17.84], [-4.75, 6.71, 19.46], [0.02, 3.33, 19.42], [0.02, -0.04, 21.0], [-4.73, 5.56, 21.07], [-4.7, 6.65, 22.72], [0.07, 3.25, 22.57], [-6.29, 4.49, 24.08], [-4.66, 5.48, 24.36], [-1.59, 2.47, 6.94], [0.0, 3.36, 6.71], [0.0, 4.51, 8.27], [1.59, 5.61, 8.31], [-1.59, 2.26, 9.92], [-3.18, 3.38, 9.89], [0.0, 4.5, 11.49], [-1.59, 1.12, 11.49], [-1.59, 2.25, 13.08], [-3.18, 3.37, 13.08], [3.18, 4.5, 14.67], [1.59, 5.62, 14.67], [-1.59, 2.25, 16.25], [0.0, 3.37, 16.25], [0.0, 4.5, 17.84], [-1.59, 1.12, 17.84], [-1.58, 2.22, 19.45], [-3.17, 3.34, 19.42], [0.02, 4.44, 21.0], [1.61, 5.57, 21.06], [-1.54, 2.17, 22.69], [-3.14, 3.25, 22.58], [0.01, 4.51, 24.01], [1.62, 5.53, 24.39], [-3.84, 5.24, 39.21], [0.93, 5.24, 38.89], [-1.55, 5.48, 37.78], [0.22, 1.25, 37.67], [-4.72, 4.37, 37.65], [-1.54, 2.12, 37.65], [-3.31, 3.0, 37.63], [1.65, 3.26, 37.53], [-0.84, 3.51, 36.42], [-3.65, 5.5, 36.42], [1.12, 5.5, 36.09], [-2.43, 8.0, 36.09], [-3.12, 3.26, 34.98], [1.46, 3.0, 34.88], [-3.13, 6.62, 34.86], [0.05, 4.37, 34.86], [-1.37, 5.74, 34.84], [0.04, 0.98, 34.73], [-1.02, 3.25, 33.62], [-3.84, 5.24, 33.62], [0.93, 5.24, 33.3], [-2.61, 7.74, 33.3], [-1.55, 5.48, 32.19], [0.22, 1.25, 32.08], [-4.72, 4.37, 32.06], [-1.54, 2.12, 32.06], [-3.31, 3.0, 32.04], [1.65, 3.26, 31.94], [-0.73, 3.48, 30.84], [-3.77, 5.48, 30.72], [1.13, 5.52, 30.5], [-2.5, 7.95, 30.64], [-3.09, 3.29, 29.4], [1.57, 3.14, 29.18], [-3.05, 6.66, 29.25], [0.04, 4.41, 29.21], [-1.39, 5.68, 29.47], [0.11, 1.04, 29.32], [-1.07, 3.23, 28.07], [-3.63, 5.52, 27.76], [0.69, 5.44, 27.59], [-2.02, 7.84, 28.03], [-1.5, 5.69, 26.53], [0.09, 1.09, 26.88], [-4.77, 4.47, 26.43], [-1.45, 2.16, 26.33], [-3.08, 3.42, 25.83], [1.66, 3.19, 26.7], [-0.35, 3.45, 25.5], [-2.71, 7.76, 25.44]], "largest_force_eV_per_A": 0.046}, "run_times": ["structure search with the learned potential PET-MAD and D3 (122 atoms): 401 s on 16 vCPUs (AMD EPYC).", "r²SCAN+rVV10 potentials and edges of a bulk crystal in our DFT code (2 atoms): 6 s on 16 vCPUs (AMD EPYC).", "HSE06 band edges of a bulk crystal in our DFT code (2 atoms): 4 s on 16 vCPUs (AMD EPYC).", "r²SCAN+rVV10 relaxation of a slab in our DFT code, 6 runs (50 to 122 atoms): 100 to 2,184 s each on 16 vCPUs (AMD EPYC, Intel Xeon).", "r²SCAN+rVV10 single point of a slab in our DFT code, 3 runs (122 atoms): 380 to 413 s each on 60 vCPUs (Intel Xeon).", "r²SCAN+rVV10 single point of a slab in our DFT code, 4 runs (50 to 72 atoms): 93 to 218 s each on 16 vCPUs (AMD EPYC, Intel Xeon).", "r²SCAN+rVV10 relaxation of a slab in our DFT code (50 atoms): 473 s on 16 vCPUs (Intel Xeon)."]}